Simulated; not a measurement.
{"property": "segregation of a dopant, solute or vacancy to a planar fault", "host": "CdSe", "host_structure": "wurtzite", "fault": "I2 stacking fault on (0 0 0 1)", "guest": "Li on a site of Cd, at a charge of −1", "series": ["Guests on sites of Cd at the I2 stacking fault on (0 0 0 1) in wurtzite CdSe"], "definition": "A segregation energy is that of the cell with the guest at a site, less that with it at the reference, 13.7 Å from the fault's middle. A negative one means that the fault binds the guest. The cell has a uniform background of opposite charge, and no free carriers. The record is for this charge alone, which needn't be the stable one. The fault is polar: in r²SCAN an electron's potential energy steps by −0.051 eV across it, as the height rises towards the cation face. So a negative guest lies 0.051 eV higher anywhere below the fault, until free carriers screen the step. Its energies are shifted to count from the crystal on the other side, with the repeated cell's own field taken out. Every method takes r²SCAN's step, so they agree more than they otherwise would. ", "method": "r²SCAN in VASP 6.6.1, with plane waves and PAW, in a fixed periodic cell of 192 sites, in which the faults lie 28 Å apart and the guest 15.1 Å from its images. The learned potential PET-MAD, which knows no charge, relaxed 20 starts, with the guest or its neighbours pushed off each site. r²SCAN relaxed every atom, from each ideal site, shaken and without symmetry. It took the PAW files Se, Cd and Li_sv, and our own optimiser moved the atoms. Any Bader charges are critic2's, on VASP's grid, and any moments are within the PAW spheres. The plane waves had a cutoff of 520 eV, with Gaussian smearing of 0.01 eV, and energies are taken to zero width. The k-mesh was 2×2×1, shifted off Γ. Each final structure was run with and without spin, unless it had closed shells and a gap of over 0.4 eV, and the lower state kept. HSE06 and PBEsol repeated the main sites as single points on r²SCAN's structures, at 520 and 520 eV. The structures were scaled by 0.992 for PBEsol, which brings the pure host to that functional's own volume. HSE06 began from r²SCAN's spin, at the one k-point (¼, ¼, ¼) and with a coarser grid for the orbitals, and its energies add r²SCAN's change from those to its own mesh and grid. There is no spin–orbit coupling, and no vibration or temperature. Neighbours are listed out to 3.24 Å, or to 1.22 times the nearest one's distance if that is more. The clean fault's and the perfect crystal's values are from smaller cells, with their own meshes and cutoffs. VASP's warning BRMIX is harmless where it comes from starting a charged cell with neutral atoms' densities.", "known_errors": "No segregation energy has been checked against a measurement. Wider or longer cells moved ten guests' energies by 0.003 eV (3%) on average, and at most by 0.019. A search with about three times the starts, and harder shakes, changed one of 32 cases drawn at random by over 0.01 eV: an interstitial H, by 0.08. None of those guests had a lone pair. Any checks and tests that are quoted were made in another program, our DFT code, on like cells. On 33 cases in semiconductors, the two programs' segregation energies differed on average by 0.005 eV (2%) in r²SCAN and 0.004 (2%) in HSE06, and at most by 0.04 of 1.5 eV.", "segregation_energy_on_the_site_nearest_the_fault's_middle_eV": {"r2SCAN": 0.021, "HSE06": 0.021, "PBEsol": 0.022}, "agreement": "The methods agree on the sign. They span 0.001, or 5% of their mean size.", "lowest_site_near_the_fault": {"height_ang": 3.98, "segregation_energy_eV": {"r2SCAN": 0.003, "HSE06": 0.004, "PBEsol": 0.005}}, "sites": [{"height_ang": 0.44, "segregation_energy_eV": {"r2SCAN": 0.021, "HSE06": 0.021, "PBEsol": 0.022}, "r2SCAN": {"without_the_guest": {"stacking": "cubic", "neighbours_ang": "4 Se at 2.660"}, "neighbours_ang": "1 Se at 2.539, 3 Se at 2.554", "move_off_the_site_ang": 0.02, "bader_charge_e": 0.9, "gap_on_a_mesh_that_misses_the_band_edges_eV": 1.69}}, {"height_ang": -3.11, "segregation_energy_eV": {"r2SCAN": 0.044, "HSE06": 0.045, "PBEsol": 0.044}, "r2SCAN": {"without_the_guest": {"stacking": "cubic", "neighbours_ang": "3 Se at 2.658, 1 Se at 2.663"}, "neighbours_ang": "2 Se at 2.542, 1 Se at 2.553, 1 Se at 2.564", "move_off_the_site_ang": 0.03, "bader_charge_e": 0.9, "gap_on_a_mesh_that_misses_the_band_edges_eV": 1.66}}, {"height_ang": 3.98, "segregation_energy_eV": {"r2SCAN": 0.003, "HSE06": 0.004, "PBEsol": 0.005}, "r2SCAN": {"without_the_guest": {"stacking": "hexagonal", "neighbours_ang": "4 Se at 2.662"}, "neighbours_ang": "1 Se at 2.543, 1 Se at 2.549, 1 Se at 2.557, 1 Se at 2.567", "move_off_the_site_ang": 0.03, "bader_charge_e": 0.9, "gap_on_a_mesh_that_misses_the_band_edges_eV": 1.69}}, {"height_ang": 11.07, "segregation_energy_eV": {"r2SCAN": 0.001}, "r2SCAN": {"without_the_guest": {"stacking": "hexagonal", "neighbours_ang": "4 Se at 2.661"}, "neighbours_ang": "2 Se at 2.547, 1 Se at 2.552, 1 Se at 2.563", "move_off_the_site_ang": 0.01, "bader_charge_e": 0.9, "gap_on_a_mesh_that_misses_the_band_edges_eV": 1.65}}, {"height_ang": -13.74, "role": "the reference", "stands_at_eV": 0.051, "r2SCAN": {"without_the_guest": {"stacking": "hexagonal", "neighbours_ang": "4 Se at 2.661"}, "neighbours_ang": "1 Se at 2.540, 1 Se at 2.548, 1 Se at 2.555, 1 Se at 2.566", "move_off_the_site_ang": 0.03, "bader_charge_e": 0.9, "gap_on_a_mesh_that_misses_the_band_edges_eV": 1.63}}], "clean_fault_r2SCAN": {"energy_mJ_per_m2": 1.7, "expansion_along_the_normal_ang": 0.0, "volume_for_each_site_ang3": 29.0}, "perfect_crystal_r2SCAN": {"space_group": "P6_3mc (186)", "unstrained_cell_to_which_the_indices_refer": {"a_ang": 4.347, "b_ang": 4.347, "c_ang": 7.089, "alpha": 90.0, "beta": 90.0, "gamma": 120.0}, "bulk_modulus_at_fixed_shape_and_sites_GPa": 52, "unstrained_gap_on_its_own_denser_mesh_eV": 1.08}, "structures_r2SCAN": {"about": "The atoms are those nearest the guest, in Å from it, with z along the fault's normal.", "cell_ang": [[13.04, -7.529, 0.0], [0.0, 15.057, 0.0], [-2.173, -1.255, 28.355]], "at_a_height_of_0.44_ang": ["Li 0.000 0.000 0.000", "Se -2.074 -1.197 -0.843", "Se 2.098 -1.189 -0.837", "Se 0.017 2.413 -0.837", "Se 0.019 0.015 2.555", "Cd -2.153 -1.243 -3.461", "Cd 0.022 -2.424 3.511", "Cd -2.092 1.238 3.510", "Cd -2.154 -3.685 -0.025", "Cd -4.269 -0.021 -0.026", "Cd 2.190 -1.241 -3.454", "Cd 0.019 2.518 -3.454", "Cd 2.192 -3.679 -0.026", "Cd -2.092 3.740 -0.026", "Cd 2.133 1.235 3.507", "Cd 2.127 3.737 -0.025", "Cd 4.300 -0.023 -0.025"], "at_the_reference": ["Li 0.000 0.000 0.000", "Se 2.072 1.208 -0.835", "Se -0.019 -2.408 -0.834", "Se -2.097 1.200 -0.830", "Se -0.017 0.001 2.566", "Cd 2.137 1.248 -3.454", "Cd -0.026 -2.499 -3.453", "Cd 4.267 0.034 -0.014", "Cd -2.188 1.248 -3.449", "Cd 2.094 1.221 3.522", "Cd 2.090 -3.730 -0.015", "Cd 2.152 3.696 -0.013", "Cd -0.017 -2.436 3.523", "Cd -2.131 -3.726 -0.014", "Cd -2.128 1.221 3.522", "Cd -2.194 3.690 -0.015", "Cd -4.300 0.037 -0.014", "Se -0.026 -0.001 -4.412"]}, "run_times": ["r²SCAN relaxation of the perfect crystal, in VASP (4 atoms): 225 s on 16 vCPUs (AMD EPYC).", "r²SCAN relaxation of a fault, with single points of it and of the perfect crystal, in VASP, 2 runs (16 to 28 atoms): 248 to 739 s each on 32 vCPUs (AMD EPYC).", "a search of a guest's sites and forms on the learned potential PET-MAD (192 atoms): 84 s on 16 vCPUs (AMD EPYC).", "r²SCAN runs of the wide cell without a guest, in VASP, 2 runs (192 atoms): 2,136 to 6,526 s each on 32 vCPUs (AMD EPYC, Intel Xeon).", "r²SCAN relaxation and single point of a guest at one site, in VASP, 5 runs (192 atoms): 9,136 to 37,761 s each on 32 vCPUs (AMD EPYC, Intel Xeon).", "HSE06 single points on r²SCAN's structures, in VASP, 4 runs (192 atoms): 14,003 to 19,722 s each on 32 vCPUs (AMD EPYC, Intel Xeon).", "PBEsol search for the perfect crystal's volume, in VASP (4 atoms): 29 s on 16 vCPUs (Intel Xeon).", "PBEsol single points on r²SCAN's structures, in VASP, 4 runs (192 atoms): 1,103 to 2,166 s each on 32 vCPUs (AMD EPYC, Intel Xeon)."]}